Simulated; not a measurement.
{"series": "Pairs of B on a site of C with a defect on a site of C in 4H-SiC, at the charge 0", "what_changes": "the partner", "about": "These values are gathered from the members' own records, and the series may have further members that aren't given here. A pair of members is compared in the methods that have both. The methods disagree on it if two put it in opposite orders, each by more than any stated margin, and it's otherwise too close to tell if one is within that margin. Signs are counted likewise. A percentage is null where the mean size is within the margin. Agreement between methods doesn't show that they're right.", "quantities": [{"quantity": "the relaxation volume, in Å³", "methods_and_checks": ["Plane-wave PAW DFT, from supercells' stresses, with each method on its own lattice. Against measurements, and as a share of their mean size, HSE06 missed the volumes of 12 dopants in Si, Ge, GaAs and diamond by 20% on average, the pressure shifts of 16 levels in Si, Ge, GaAs and InP by 19%, and the traceless dipoles of 6 defects in Si and diamond by 26%, with every clear sign right. Most of those levels' shifts are largely the band's own. No other host was checked, and so no oxide or nitride."], "members": [{"member": "B on a site of C", "HSE06": 8.5, "DD-r²SCAN": 8.8, "r²SCAN": 9.0}, {"member": "Cl on a site of C", "HSE06": 16.5, "DD-r²SCAN": 16.6, "r²SCAN": 16.8}, {"member": "F on a site of C", "HSE06": 8.8, "DD-r²SCAN": 8.9, "r²SCAN": 9.2}, {"member": "N on a site of C", "HSE06": 2.1, "DD-r²SCAN": 2.2, "r²SCAN": 2.3}, {"member": "O on a site of C", "HSE06": 6.3, "DD-r²SCAN": 6.4, "r²SCAN": 6.4}, {"member": "P on a site of C", "HSE06": 16.6, "DD-r²SCAN": 16.7, "r²SCAN": 16.9}, {"member": "S on a site of C", "HSE06": 14.9, "DD-r²SCAN": 15.0, "r²SCAN": 15.2}, {"member": "Si on a site of C", "HSE06": 19.1, "DD-r²SCAN": 19.3, "r²SCAN": 19.5}, {"member": "a vacancy of C", "HSE06": 3.2, "DD-r²SCAN": 3.5, "r²SCAN": 3.6}], "agreement": {"margin": 0.7, "all methods": {"on_each_member's_sign": {"agree": 9, "disagree": 0}, "on_each_pair's_order": {"agree": 34, "disagree": 0, "too_close_to_tell": 2}}, "DD-r²SCAN against HSE06": {"on_each_member's_sign": {"agree": 9, "disagree": 0}, "on_each_pair's_order": {"agree": 34, "disagree": 0, "too_close_to_tell": 2}, "mean_difference": 0.156, "mean_absolute_difference_as_percent_of_the_mean_size": 1.5, "mean_absolute_difference_in_changes_between_members_as_percent_of_their_mean_size": 1.2}, "r²SCAN against HSE06": {"on_each_member's_sign": {"agree": 9, "disagree": 0}, "on_each_pair's_order": {"agree": 34, "disagree": 0, "too_close_to_tell": 2}, "mean_difference": 0.322, "mean_absolute_difference_as_percent_of_the_mean_size": 3.0, "mean_absolute_difference_in_changes_between_members_as_percent_of_their_mean_size": 1.9}}}]}